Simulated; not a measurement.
{"series": "N replaced by 3 X (2.6 per nm², or 1/4 for each (1×1) cell of the unreconstructed face), on bare NbN(100)", "what_changes": "the halogen X", "about": "These values are gathered from the members' own records, and the series may have further members that aren't given here. A pair of members is compared in the methods that have both. The methods disagree on it if two put it in opposite orders, each by more than any stated margin, and it's otherwise too close to tell if one is within that margin. Signs are counted likewise. A percentage is null where the mean size is within the margin. Agreement between methods doesn't show that they're right.", "quantities": [{"quantity": "the mean energy of N(surface) + 3 HX(g) → 3 X(surface) + NH₃(g), in eV", "methods_and_checks": ["r²SCAN+rVV10, on the lowest structures that a search on learned potentials and DFT's relaxations found. A mean or a change counts from the starting surface. RPBE and rev-vdW-DF2 are single points on the r²SCAN+rVV10 structures and lattice, and of those only rev-vdW-DF2 has dispersion. The cell keeps the untreated lattice, so a modified layer can be strained. Energies have no zero-point, thermal or spin–orbit terms, and none is a barrier. These values haven't been checked against measurements."], "members": [{"member": "F", "note": "The added atoms lie on the surface, and break none of its back bonds. Its own record lists a doubt.", "r²SCAN+rVV10": -4.2, "RPBE": -3.36, "rev-vdW-DF2": -3.47}, {"member": "Cl", "note": "The added atoms lie on the surface, and break none of its back bonds. Its own record lists a doubt.", "r²SCAN+rVV10": -3.76, "RPBE": -2.34, "rev-vdW-DF2": -3.18}], "agreement": {"margin": 0.03, "all methods": {"on_each_member's_sign": {"agree": 2, "disagree": 0}, "on_each_pair's_order": {"agree": 1, "disagree": 0}}, "RPBE against r²SCAN+rVV10": {"on_each_member's_sign": {"agree": 2, "disagree": 0}, "on_each_pair's_order": {"agree": 1, "disagree": 0}, "mean_difference": 1.13, "mean_absolute_difference_as_percent_of_the_mean_size": 28.4, "mean_absolute_difference_in_changes_between_members_as_percent_of_their_mean_size": 131.8}, "rev-vdW-DF2 against r²SCAN+rVV10": {"on_each_member's_sign": {"agree": 2, "disagree": 0}, "on_each_pair's_order": {"agree": 1, "disagree": 0}, "mean_difference": 0.655, "mean_absolute_difference_as_percent_of_the_mean_size": 16.5, "mean_absolute_difference_in_changes_between_members_as_percent_of_their_mean_size": 34.1}}}, {"quantity": "the change of the work function, in eV", "methods_and_checks": ["r²SCAN+rVV10, on the lowest structures that a search on learned potentials and DFT's relaxations found. A mean or a change counts from the starting surface. RPBE and rev-vdW-DF2 are single points on the r²SCAN+rVV10 structures and lattice, and of those only rev-vdW-DF2 has dispersion. The cell keeps the untreated lattice, so a modified layer can be strained. Energies have no zero-point, thermal or spin–orbit terms, and none is a barrier. These values haven't been checked against measurements."], "members": [{"member": "F", "note": "Its own record lists a doubt.", "r²SCAN+rVV10": 3.22, "RPBE": 3.14, "rev-vdW-DF2": 2.95}, {"member": "Cl", "note": "Its own record lists a doubt.", "r²SCAN+rVV10": 2.79, "RPBE": 2.73, "rev-vdW-DF2": 2.45}], "agreement": {"margin": 0.03, "all methods": {"on_each_member's_sign": {"agree": 2, "disagree": 0}, "on_each_pair's_order": {"agree": 1, "disagree": 0}}, "RPBE against r²SCAN+rVV10": {"on_each_member's_sign": {"agree": 2, "disagree": 0}, "on_each_pair's_order": {"agree": 1, "disagree": 0}, "mean_difference": -0.07, "mean_absolute_difference_as_percent_of_the_mean_size": 2.3, "mean_absolute_difference_in_changes_between_members_as_percent_of_their_mean_size": 4.7}, "rev-vdW-DF2 against r²SCAN+rVV10": {"on_each_member's_sign": {"agree": 2, "disagree": 0}, "on_each_pair's_order": {"agree": 1, "disagree": 0}, "mean_difference": -0.305, "mean_absolute_difference_as_percent_of_the_mean_size": 10.1, "mean_absolute_difference_in_changes_between_members_as_percent_of_their_mean_size": 16.3}}}, {"quantity": "the energy to take off NbX(g), in eV", "methods_and_checks": ["r²SCAN+rVV10. Each value is one local removal from the lowest structure that a search found, with ligands from within 5 Å. What stays behind was only relaxed, so a value is an upper bound, and can jump by several eV between members with the atom that was within reach and how well its hole heals. All the methods share those structures, so their agreement doesn't make such a jump a trend in etching. None has been checked against a measurement. RPBE and rev-vdW-DF2 are single points on the r²SCAN+rVV10 structures and lattice, and of those only rev-vdW-DF2 has dispersion. The cell keeps the untreated lattice, so a modified layer can be strained. Energies have no zero-point, thermal or spin–orbit terms, and none is a barrier."], "members": [{"member": "F", "note": "Bonds cut: 5 Nb–N. It had 1 of its 1 ligand already. Its own record lists a doubt.", "r²SCAN+rVV10": 7.73, "RPBE": 6.5, "rev-vdW-DF2": 8.14}, {"member": "Cl", "note": "Bonds cut: 5 Nb–N. It had 1 of its 1 ligand already. Its own record lists a doubt.", "r²SCAN+rVV10": 7.49, "RPBE": 5.95, "rev-vdW-DF2": 8.05}], "agreement": {"margin": 0.03, "all methods": {"on_each_member's_sign": {"agree": 2, "disagree": 0}, "on_each_pair's_order": {"agree": 1, "disagree": 0}}, "RPBE against r²SCAN+rVV10": {"on_each_member's_sign": {"agree": 2, "disagree": 0}, "on_each_pair's_order": {"agree": 1, "disagree": 0}, "mean_difference": -1.39, "mean_absolute_difference_as_percent_of_the_mean_size": 18.2, "mean_absolute_difference_in_changes_between_members_as_percent_of_their_mean_size": 129.2}, "rev-vdW-DF2 against r²SCAN+rVV10": {"on_each_member's_sign": {"agree": 2, "disagree": 0}, "on_each_pair's_order": {"agree": 1, "disagree": 0}, "mean_difference": 0.485, "mean_absolute_difference_as_percent_of_the_mean_size": 6.4, "mean_absolute_difference_in_changes_between_members_as_percent_of_their_mean_size": 62.5}}}, {"quantity": "the energy to take off NbX₅(g), in eV", "methods_and_checks": ["r²SCAN+rVV10. Each value is one local removal from the lowest structure that a search found, with ligands from within 5 Å. What stays behind was only relaxed, so a value is an upper bound, and can jump by several eV between members with the atom that was within reach and how well its hole heals. All the methods share those structures, so their agreement doesn't make such a jump a trend in etching. None has been checked against a measurement. RPBE and rev-vdW-DF2 are single points on the r²SCAN+rVV10 structures and lattice, and of those only rev-vdW-DF2 has dispersion. The cell keeps the untreated lattice, so a modified layer can be strained. Energies have no zero-point, thermal or spin–orbit terms, and none is a barrier."], "members": [{"member": "F", "note": "Bonds cut: 5 Nb–N and 4 Nb–F. It had 1 of its 5 ligands, and took 4 from other atoms. Its own record lists a doubt.", "r²SCAN+rVV10": 4.73, "RPBE": 2.44, "rev-vdW-DF2": 4.28}, {"member": "Cl", "note": "Bonds cut: 5 Nb–N and 4 Nb–Cl. It had 1 of its 5 ligands, and took 4 from other atoms. Its own record lists a doubt.", "r²SCAN+rVV10": 4.96, "RPBE": 1.72, "rev-vdW-DF2": 4.73}], "agreement": {"margin": 0.03, "all methods": {"on_each_member's_sign": {"agree": 2, "disagree": 0}, "on_each_pair's_order": {"agree": 0, "disagree": 1}}, "RPBE against r²SCAN+rVV10": {"on_each_member's_sign": {"agree": 2, "disagree": 0}, "on_each_pair's_order": {"agree": 0, "disagree": 1}, "mean_difference": -2.77, "mean_absolute_difference_as_percent_of_the_mean_size": 57.1, "mean_absolute_difference_in_changes_between_members_as_percent_of_their_mean_size": 413.0}, "rev-vdW-DF2 against r²SCAN+rVV10": {"on_each_member's_sign": {"agree": 2, "disagree": 0}, "on_each_pair's_order": {"agree": 1, "disagree": 0}, "mean_difference": -0.34, "mean_absolute_difference_as_percent_of_the_mean_size": 7.0, "mean_absolute_difference_in_changes_between_members_as_percent_of_their_mean_size": 95.7}}}]}